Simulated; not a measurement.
{"series": "Guests on sites of Al at the intrinsic stacking fault on (1 1 1) in zinc-blende AlSb", "what_changes": "the guest", "about": "These values are gathered from the members' own records, and the series may have further members that aren't given here. A pair of members is compared in the methods that have both. The methods disagree on it if two put it in opposite orders, each by more than any stated margin, and it's otherwise too close to tell if one is within that margin. Signs are counted likewise. A percentage is null where the mean size is within the margin. Agreement between methods doesn't show that they're right.", "quantities": [{"quantity": "the segregation energy on the site nearest the fault's middle, in eV", "methods_and_checks": [{"for": ["Mn on a site of Al, at a charge of −1"], "about": "Each energy is against a site far from the fault, and is negative where the fault binds the guest. The fault is polar: in r²SCAN an electron's potential energy steps by +0.006 eV across it, as the height rises towards the cation face. So a negative guest lies 0.006 eV higher anywhere above the fault, until free carriers screen the step. Its energies are shifted to count from the crystal on the other side, with the repeated cell's own field taken out. Every method takes r²SCAN's step, so they agree more than they otherwise would. r²SCAN relaxed a member in the DFT code, with plane waves and PAW, and any other functional is a single point on that structure, scaled to its own volume but for HSE06 and TASK. No segregation energy has been checked against a measurement."}, {"for": ["Fe on a site of Al, neutral"], "about": "Each energy is against a site far from the fault, and is negative where the fault binds the guest. r²SCAN relaxed a member in the DFT code, with plane waves and PAW, and any other functional is a single point on that structure, scaled to its own volume but for HSE06 and TASK. No segregation energy has been checked against a measurement."}], "members": [{"member": "Mn on a site of Al, at a charge of −1", "r2SCAN": -0.011, "HSE06": -0.017, "PBEsol": -0.001}, {"member": "Fe on a site of Al, neutral", "r2SCAN": -0.01, "HSE06": -0.015, "PBEsol": -0.011}], "agreement": {"margin": 0.01, "all methods": {"on_each_member's_sign": {"agree": 0, "disagree": 0, "too_close_to_tell": 2}, "on_each_pair's_order": {"agree": 0, "disagree": 0, "too_close_to_tell": 1}}, "HSE06 against r2SCAN": {"on_each_member's_sign": {"agree": 1, "disagree": 0, "too_close_to_tell": 1}, "on_each_pair's_order": {"agree": 0, "disagree": 0, "too_close_to_tell": 1}, "mean_difference": -0.0055, "mean_absolute_difference_as_percent_of_the_mean_size": 52.4, "mean_absolute_difference_in_changes_between_members_as_percent_of_their_mean_size": null}, "PBEsol against r2SCAN": {"on_each_member's_sign": {"agree": 0, "disagree": 0, "too_close_to_tell": 2}, "on_each_pair's_order": {"agree": 0, "disagree": 0, "too_close_to_tell": 1}, "mean_difference": 0.0045, "mean_absolute_difference_as_percent_of_the_mean_size": 52.4, "mean_absolute_difference_in_changes_between_members_as_percent_of_their_mean_size": null}}}, {"quantity": "the segregation energy on the next site, 3.1 Å from the fault's middle, in eV", "methods_and_checks": [{"for": ["Mn on a site of Al, at a charge of −1"], "about": "Each energy is against a site far from the fault, and is negative where the fault binds the guest. The fault is polar: in r²SCAN an electron's potential energy steps by +0.006 eV across it, as the height rises towards the cation face. So a negative guest lies 0.006 eV higher anywhere above the fault, until free carriers screen the step. Its energies are shifted to count from the crystal on the other side, with the repeated cell's own field taken out. Every method takes r²SCAN's step, so they agree more than they otherwise would. r²SCAN relaxed a member in the DFT code, with plane waves and PAW, and any other functional is a single point on that structure, scaled to its own volume but for HSE06 and TASK. No segregation energy has been checked against a measurement."}, {"for": ["Fe on a site of Al, neutral"], "about": "Each energy is against a site far from the fault, and is negative where the fault binds the guest. r²SCAN relaxed a member in the DFT code, with plane waves and PAW, and any other functional is a single point on that structure, scaled to its own volume but for HSE06 and TASK. No segregation energy has been checked against a measurement."}], "members": [{"member": "Mn on a site of Al, at a charge of −1", "r2SCAN": -0.014, "HSE06": -0.018, "PBEsol": -0.012}, {"member": "Fe on a site of Al, neutral", "r2SCAN": -0.015, "HSE06": -0.016, "PBEsol": -0.02}], "agreement": {"margin": 0.01, "all methods": {"on_each_member's_sign": {"agree": 2, "disagree": 0}, "on_each_pair's_order": {"agree": 0, "disagree": 0, "too_close_to_tell": 1}}, "HSE06 against r2SCAN": {"on_each_member's_sign": {"agree": 2, "disagree": 0}, "on_each_pair's_order": {"agree": 0, "disagree": 0, "too_close_to_tell": 1}, "mean_difference": -0.0025, "mean_absolute_difference_as_percent_of_the_mean_size": 17.2, "mean_absolute_difference_in_changes_between_members_as_percent_of_their_mean_size": null}, "PBEsol against r2SCAN": {"on_each_member's_sign": {"agree": 2, "disagree": 0}, "on_each_pair's_order": {"agree": 0, "disagree": 0, "too_close_to_tell": 1}, "mean_difference": -0.0015, "mean_absolute_difference_as_percent_of_the_mean_size": 24.1, "mean_absolute_difference_in_changes_between_members_as_percent_of_their_mean_size": null}}}]}